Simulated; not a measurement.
{"formula": "CaMoO3(SeO3)", "space_group": "P-1", "property": "orbital make-up of the electronic states", "method": {"name": "r²SCAN, with Löwdin's projections of the states", "program": "our DFT code", "known_error": "In our tests on 61 crystals, our DFT code and VASP agreed within 0.05 eV on a centre and 1 point on a share nine times in ten, but another choice of orbitals often changes a share by 10 to 60% of itself, and typically moves a centre by 0.1 eV, or by 0.3 for an early metal's d and 0.7 for a metal's p."}, "notes": ["Our DFT code projects the states on free atoms' orbitals, made orthogonal by Löwdin's method, and our own script averages over energy, so counts and shares are approximate.", "A shell's centre is the mean energy of the middle 80% of its filled states, over all its element's atoms, and its marks are the means around their 10% and 90% points. Its count includes its share of the bonds, so a formally empty shell has one too.", "What a shell has below the lowest energy that is counted, as in the 2s bands of N, O and F, is left out, so its count can be short.", "Energies are from the valence-band top, and states are counted down to −12 eV. A shell may have gaps between its marks, so its centre is a mean and needn't be a level. Weight in a distant band can pull a mark far out, and the centre too.", "The shares of the highest filled and the lowest empty state are means over any states that are degenerate with them. Those within 0.3 eV can differ, since a flatter band nearby can outweigh that state.", "The rest of the states lies in shells that aren't named, such as most elements' outer s, or in no orbital, as between the atoms. Most metals' empty p shells aren't projected on, so their neighbours' counts and shares take in part of that weight.", "The empty d shell of Ca is projected on for the shares, and not for the counts.", "The d shell of Ca is wide enough to take in part of the neighbours' states, so its weight in the filled states can be too high.", "These states are calculated without spin–orbit coupling, which would split Se 4p.", "The remaining notes are on the crystal's structure and ground state.", "The gap in r²SCAN is typically 20 to 30% too narrow, by our tests."], "values": {"filled_shells": {"Mo 4d": {"electrons_per_atom": 3.4, "centre_eV": -4.51, "lower_mark_eV": -6.0, "upper_mark_eV": -2.8}, "Se 4p": {"electrons_per_atom": 2.1, "centre_eV": -4.57, "lower_mark_eV": -6.3, "upper_mark_eV": -1.0}, "O 2p": {"electrons_per_atom": 4.9, "centre_eV": -2.69, "lower_mark_eV": -5.6, "upper_mark_eV": -0.8}}, "shares_within_0.3_eV_of_the_valence_band_top_percent": {"O 2p": 74, "Se 4p": 11, "Mo 4d": 1, "Ca 3d": 1, "the rest": 12}, "shares_within_0.3_eV_of_the_conduction_band_bottom_percent": {"Mo 4d": 64, "O 2p": 29, "Ca 3d": 1, "Se 4p": 1, "the rest": 5}, "shares_of_the_highest_filled_state_percent": {"O 2p": 77, "Se 4p": 10, "Ca 3d": 1, "Mo 4d": 1, "the rest": 12}, "shares_of_the_lowest_empty_state_percent": {"Mo 4d": 66, "O 2p": 26, "Ca 3d": 2, "the rest": 7}}, "structure": {"cell": {"a": 6.659, "b": 7.121, "c": 10.443, "alpha": 80.35, "beta": 77.92, "gamma": 89.06}, "sites": [["Ca", "2i", 0.1551, 0.2126, 0.1616], ["Ca", "2i", 0.2549, 0.359, 0.4905], ["Mo", "2i", 0.324, 0.0394, 0.8016], ["Mo", "2i", 0.3358, 0.536, 0.8024], ["Se", "2i", 0.1347, 0.6913, 0.2122], ["Se", "2i", 0.2194, 0.8581, 0.5203], ["O", "2i", -0.0001, 0.8962, 0.1954], ["O", "2i", 0.0095, 0.4778, 0.8304], ["O", "2i", 0.025, 0.1841, 0.394], ["O", "2i", 0.0814, 0.6218, 0.3791], ["O", "2i", 0.2174, 0.7814, 0.8283], ["O", "2i", 0.2792, 0.072, 0.9641], ["O", "2i", 0.3024, 0.0335, 0.5959], ["O", "2i", 0.3262, 0.4357, 0.9637], ["O", "2i", 0.3401, 0.6527, 0.5809], ["O", "2i", 0.3578, 0.3116, 0.7232], ["O", "2i", 0.4061, 0.3854, 0.2494], ["O", "2i", 0.4192, 0.0152, 0.2292]], "relaxed_in": "r²SCAN", "starting_structure": "a guess, made by putting other elements into another crystal's structure, and relaxing or resizing it with learned potentials"}, "ground_state": {"method": "r²SCAN", "program": "our DFT code", "energy_above_hull_meV_per_atom": 0, "magnetic_order": "none"}, "run_times": {"this_property": ["Our DFT code, r²SCAN single point with density of states, 2 runs (36 atoms, 48 k-points, 432-point k-mesh for the density of states): 2.0 to 2.6 min each on 16 vCPUs (AMD EPYC).", "Of these, the runs added for the analysis of the shells (methods run: r²SCAN) used 42 vCPU-minutes.", "Of these, the runs added for the analysis of the band edges (methods run: r²SCAN) used 32 vCPU-minutes.", "A calculation may also rest on runs that weren't added for it."]}}